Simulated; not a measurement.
{"material": "P4mm BaTiO₃(110) on Pna2₁ CdP₂(100)", "family": "junctions of semiconductors and insulators", "design": {"substrate": "CdP2", "film": "BaTiO3", "fit": 1}, "method": "One abrupt interface between two stoichiometric slabs in vacuum, at 0 K, with the film strained to the substrate. Indices are on the axes of each space group's standard setting. Each crystal was relaxed beforehand in r²SCAN+rVV10 in VASP. The learned potential PET-MAD ranked its faces and endings, and with D3 chose the arrangement, and but for magnetic metals and some other magnets set the film's thinning and inner displacements and each slab's far face, which DFT holds as they are. r²SCAN+rVV10 in our DFT code (PAW, 480 eV, dipole correction) relaxed up to 6 Å on each side of the interface, and the same atoms of each slab alone, for up to three pairs of endings. The values are those of the pair with the highest work of separation less the cost of its two cuts, which is the potential's less what the bare slabs gain in DFT. Band edges are those of the unstrained bulk crystals in HSE06, plus any spin–orbit shift from r²SCAN in VASP, lined up by the atoms' potentials in each slab's middle, and followed to the interface along any field there.", "check_against_measurements": {"summary": "The valence offsets were compared with published measurements on 103 pairs, whatever face was measured, and the conduction offsets on 40, many of them derived from measured gaps. They were 0.91 and 0.93 eV off (root mean square). Half of the valence offsets were within 0.38 eV, but 19 missed by over 1 eV, and the worst by 3.9 eV. Sorted afterwards, those with a face that is said to be made neutral by a partly filled plane, or with a warning of a field, did no better than predicting no change, and those with a gap of over 6 eV were about 1.2 eV off. The work and the dipole are unchecked. About a fifth of the library was added after this comparison: most of its magnets, ordered alloys and semimetals, every crystal of over 24 atoms, and those with Pr, Nd or a noble gas.", "properties": {"valence offset": {"bar": "missed, with a mean error in a change of 0.92 eV, against a bar of 0.35 and 1.76 for predicting no change", "least_change_taken_as_resolved": "0.95 eV"}, "conduction offset": {"bar": "missed, with a mean error in a change of 0.70 eV, against a bar of 0.35 and 1.42 for predicting no change", "least_change_taken_as_resolved": "0.95 eV"}}}, "warnings": ["Nothing tests how far the two crystals would react in time, or whether this interface could be grown. Other faces, endings or oxygen contents can give very different values."], "caution": "Some of these results are doubtful; see the notes after them.", "substrate": {"formula": "CdP2", "space_group": "Pna2_1", "lattice_lengths_A": [9.919, 5.402, 5.17], "face": "(100)", "cells_in_the_ending": 1, "outer_planes_before_relaxing": "Cd, P at 0.3 Å, P₂ at 1.5 Å, P at 2.7 Å", "on_the_relaxed_bare_face": "each element's outermost atom lies at a depth of 0.0 Å for P and 0.3 Å for Cd", "hse06_gap_eV": 2.12, "r2scan_rvv10_gap_without_spin_orbit_coupling_eV": 1.6, "spin_orbit_coupling_included": true, "bare_ionisation_energy_eV": 5.06, "bare_electron_affinity_eV": 2.94}, "film": {"formula": "BaTiO3", "space_group": "P4mm", "lattice_lengths_A": [3.976, 3.976, 4.038], "face": "(110)", "cells_in_the_ending": 1, "outer_planes_before_relaxing": "O, BaTiO at 1.4 Å, O₂ at 2.8 Å (the cut goes through a plane of O₂, and leaves it partly filled, with O)", "on_the_relaxed_bare_face": "each element's outermost atom lies at a depth of 0.0 Å for O, 1.0 Å for Ba and 1.3 Å for Ti", "note": "The lattice lengths are the unstrained crystal's, and the bare levels the strained film's.", "hse06_gap_eV": 3.28, "r2scan_rvv10_gap_without_spin_orbit_coupling_eV": 2.21, "spin_orbit_coupling_included": true, "bare_ionisation_energy_eV": 7.06, "bare_electron_affinity_eV": 3.77}, "fit": "4 cells of BaTiO₃(110) on 3 of CdP₂(100), with [1-10] along [010], in 83.8 Å² and 212 atoms; the film is strained by −3.9% and −4.0% in the plane and +2.3% along its normal", "values": {"valence_offset_eV": -2.46, "conduction_offset_eV": -1.29, "work_of_separation_J_per_m2": 0.88, "shortest_distance_across_A": 2.21, "interface_dipole_eV": -0.47, "alignment": "staggered (type II), with the lower conduction edge in BaTiO₃ and the higher valence edge in CdP₂"}, "standard_errors": {}, "definitions": {"valence_offset_eV": "The film's valence edge less the substrate's.", "conduction_offset_eV": "The film's conduction edge less the substrate's.", "work_of_separation_J_per_m2": "The energy to part the interface into two relaxed slabs, with the film still strained.", "shortest_distance_across_A": "The shortest distance between an atom of the substrate and one of the film.", "interface_dipole_eV": "How far joining raises the film's levels against the substrate's, from where a common vacuum level puts them."}, "search": ["the learned potential PET-MAD, with D3's dispersion, relaxed 32 placings, and has a work of separation of 1.02 J/m² for this one", "CdP₂ ends, before relaxing and in one cell of its face, in Cd, P at 0.3 Å, P₂ at 1.5 Å, P at 2.7 Å", "BaTiO₃ ends, before relaxing and in one cell of its face, in O, BaTiO at 1.4 Å, O₂ at 2.8 Å (the cut goes through a plane of O₂, and leaves it partly filled, with O)"], "other_endings": [], "bonding": "shortest distance across 2.21 Å (O–Cd, the film's atom first); contacts within 1.17 times their covalent radii and 0.7 Å of both atoms' shortest: O–Cd 3.6 per nm² at 2.21–2.30 Å, Ba–P 4.8 per nm² at 3.27–3.59 Å", "structure": {"cell_A": [[0.0, 5.402, 0.0], [-15.51, 0.0, 0.0], [0.0, 0.0, 53.76]], "symbols": "Cd P P P P Cd Cd P P P P Cd Cd P P P P Cd Cd P P P P Cd Cd P P P P Cd Cd P P P P Cd Cd P P P P Cd Cd P P P P Cd Cd P P P P Cd Cd P P P P Cd Cd P P P P Cd Cd P P P P Cd O Ba Ti O O O Ba Ti O O O Ba Ti O O O Ba Ti O O O Ba Ti O O O Ba Ti O O O Ba Ti O O O Ba Ti O O O Ba Ti O O O Ba Ti O O O Ba Ti O O O Ba Ti O O O Ba Ti O O O Ba Ti O O O Ba Ti O O O Ba Ti O O O Ba Ti O O O Ba Ti O O O Ba Ti O O O Ba Ti O O O Ba Ti O O O Ba Ti O O O Ba Ti O O O Ba Ti O O O Ba Ti O O O Ba Ti O O O Ba Ti O O O Ba Ti O O", "substrate_atoms": 72, "positions_from_the_learned_potential_A": [[-7.55, 0.64, 7.6], [-5.82, 2.5, 7.31], [-6.93, 3.84, 8.6], [-9.63, 1.5, 8.76], [-8.55, 3.02, 9.86], [-10.33, 4.85, 10.2], [-7.75, 2.16, 12.1], [-5.96, 0.32, 12.43], [-6.98, 4.18, 13.55], [-9.57, 1.23, 13.68], [-8.55, 5.08, 14.8], [-10.34, 3.24, 15.14], [-7.75, 0.54, 17.06], [-5.96, 2.38, 17.39], [-6.98, 3.93, 18.51], [-9.57, 1.48, 18.64], [-8.55, 3.02, 19.76], [-10.34, 4.86, 20.1], [-7.8, 2.17, 22.07], [-6.04, 0.28, 22.33], [-7.0, 4.15, 23.54], [-9.52, 1.18, 23.72], [-8.48, 5.1, 24.9], [-10.33, 3.26, 25.03], [-2.38, 0.64, 7.6], [-0.65, 2.5, 7.31], [-1.76, 3.84, 8.6], [-4.46, 1.5, 8.76], [-3.38, 3.02, 9.86], [-5.16, 4.85, 10.2], [-2.58, 2.16, 12.1], [-0.79, 0.32, 12.43], [-1.81, 4.18, 13.55], [-4.4, 1.23, 13.68], [-3.38, 5.08, 14.8], [-5.17, 3.24, 15.14], [-2.58, 0.54, 17.06], [-0.79, 2.38, 17.39], [-1.81, 3.93, 18.51], [-4.4, 1.48, 18.64], [-3.38, 3.02, 19.76], [-5.17, 4.86, 20.1], [-2.58, 2.18, 21.99], [-0.81, 0.34, 22.27], [-1.84, 4.22, 23.4], [-4.4, 1.18, 23.49], [-3.29, 5.23, 24.73], [-4.98, 3.3, 24.81], [-12.72, 0.64, 7.6], [-10.99, 2.5, 7.31], [-12.1, 3.84, 8.6], [-14.8, 1.5, 8.76], [-13.72, 3.02, 9.86], [-15.5, 4.85, 10.2], [-12.92, 2.16, 12.1], [-11.13, 0.32, 12.43], [-12.15, 4.18, 13.55], [-14.74, 1.23, 13.68], [-13.72, 5.08, 14.8], [-15.51, 3.24, 15.14], [-12.92, 0.54, 17.06], [-11.13, 2.38, 17.39], [-12.15, 3.93, 18.51], [-14.74, 1.48, 18.64], [-13.72, 3.02, 19.76], [-15.51, 4.86, 20.1], [-12.83, 2.15, 21.97], [-11.05, 0.33, 22.36], [-12.11, 4.18, 23.4], [-14.66, 1.16, 23.47], [-13.63, 5.11, 24.68], [-15.4, 3.25, 24.71], [-11.91, 2.4, 46.45], [-9.97, 1.07, 45.41], [-11.91, 3.58, 45.14], [-13.85, 3.91, 45.27], [-11.91, 5.2, 43.81], [-11.91, 2.44, 43.75], [-9.98, 3.75, 42.32], [-11.94, 0.99, 42.35], [-13.84, 1.08, 42.35], [-11.91, 2.42, 40.9], [-11.91, 5.12, 40.9], [-10.0, 1.07, 39.47], [-11.97, 3.77, 39.46], [-13.83, 3.77, 39.47], [-11.91, 5.12, 38.03], [-11.91, 2.42, 38.03], [-10.0, 3.77, 36.59], [-11.97, 1.07, 36.59], [-13.83, 1.07, 36.59], [-11.91, 2.42, 35.15], [-11.91, 5.12, 35.15], [-10.0, 1.07, 33.71], [-11.97, 3.77, 33.71], [-13.83, 3.77, 33.71], [-11.91, 5.14, 32.23], [-11.91, 2.45, 32.26], [-9.97, 3.78, 30.86], [-11.94, 1.03, 30.85], [-13.85, 1.1, 30.82], [-11.92, 2.46, 29.39], [-11.93, 5.24, 29.33], [-9.96, 1.1, 27.83], [-11.92, 3.68, 28.09], [-13.85, 3.91, 27.96], [-11.8, 2.62, 26.61], [-0.28, 2.4, 46.45], [-13.85, 1.07, 45.41], [-0.28, 3.58, 45.14], [-2.22, 3.91, 45.27], [-0.28, 5.2, 43.81], [-0.28, 2.44, 43.75], [-13.86, 3.75, 42.32], [-0.3, 0.99, 42.35], [-2.21, 1.08, 42.35], [-0.27, 2.42, 40.9], [-0.27, 5.12, 40.9], [-13.88, 1.07, 39.47], [-0.34, 3.77, 39.46], [-2.2, 3.77, 39.47], [-0.27, 5.12, 38.03], [-0.27, 2.42, 38.03], [-13.88, 3.77, 36.59], [-0.34, 1.07, 36.59], [-2.2, 1.07, 36.59], [-0.27, 2.42, 35.15], [-0.27, 5.12, 35.15], [-13.88, 1.07, 33.71], [-0.34, 3.77, 33.71], [-2.2, 3.77, 33.71], [-0.28, 5.13, 32.23], [-0.28, 2.44, 32.27], [-13.85, 3.78, 30.86], [-0.3, 1.03, 30.85], [-2.21, 1.1, 30.8], [-0.28, 2.49, 29.44], [-0.27, 5.26, 29.3], [-13.81, 1.12, 27.66], [-0.28, 3.68, 28.13], [-2.23, 3.92, 27.98], [-0.3, 2.52, 26.71], [-4.16, 2.4, 46.45], [-2.22, 1.07, 45.41], [-4.16, 3.58, 45.14], [-6.09, 3.91, 45.27], [-4.16, 5.2, 43.81], [-4.16, 2.44, 43.75], [-2.23, 3.75, 42.32], [-4.18, 0.99, 42.35], [-6.09, 1.08, 42.35], [-4.15, 2.42, 40.9], [-4.15, 5.12, 40.9], [-2.24, 1.07, 39.47], [-4.21, 3.77, 39.46], [-6.08, 3.77, 39.47], [-4.15, 5.12, 38.03], [-4.15, 2.42, 38.03], [-2.24, 3.77, 36.59], [-4.21, 1.07, 36.59], [-6.08, 1.07, 36.59], [-4.15, 2.42, 35.15], [-4.15, 5.12, 35.15], [-2.24, 1.07, 33.71], [-4.21, 3.77, 33.71], [-6.08, 3.77, 33.71], [-4.15, 5.14, 32.23], [-4.15, 2.44, 32.26], [-2.24, 3.78, 30.87], [-4.19, 1.03, 30.84], [-6.09, 1.11, 30.84], [-4.18, 2.49, 29.43], [-4.19, 5.25, 29.31], [-2.24, 1.11, 27.71], [-4.16, 3.68, 28.11], [-6.1, 3.94, 27.89], [-4.2, 2.5, 26.7], [-8.03, 2.4, 46.45], [-6.1, 1.07, 45.41], [-8.04, 3.58, 45.14], [-9.97, 3.91, 45.27], [-8.03, 5.2, 43.81], [-8.03, 2.44, 43.75], [-6.11, 3.75, 42.32], [-8.06, 0.99, 42.35], [-9.97, 1.08, 42.35], [-8.03, 2.42, 40.9], [-8.03, 5.12, 40.9], [-6.12, 1.07, 39.47], [-8.09, 3.77, 39.46], [-9.95, 3.77, 39.47], [-8.03, 5.12, 38.03], [-8.03, 2.42, 38.03], [-6.12, 3.77, 36.59], [-8.09, 1.07, 36.59], [-9.95, 1.07, 36.59], [-8.03, 2.42, 35.15], [-8.03, 5.12, 35.15], [-6.12, 1.07, 33.71], [-8.09, 3.77, 33.71], [-9.95, 3.77, 33.71], [-8.04, 5.15, 32.24], [-8.04, 2.46, 32.27], [-6.12, 3.79, 30.86], [-8.04, 1.03, 30.82], [-9.98, 1.11, 30.79], [-8.02, 2.48, 29.39], [-8.01, 5.25, 29.35], [-6.16, 1.09, 27.6], [-8.04, 3.66, 28.02], [-9.98, 3.96, 27.99], [-8.11, 2.54, 26.66]], "relaxed_positions_A": [[-7.55, 0.64, 7.6], [-5.82, 2.5, 7.31], [-6.93, 3.84, 8.6], [-9.63, 1.5, 8.76], [-8.55, 3.02, 9.86], [-10.33, 4.85, 10.2], [-7.75, 2.16, 12.1], [-5.96, 0.32, 12.43], [-6.98, 4.18, 13.55], [-9.57, 1.23, 13.68], [-8.55, 5.08, 14.8], [-10.34, 3.24, 15.14], [-7.75, 0.54, 17.06], [-5.96, 2.38, 17.39], [-6.98, 3.93, 18.51], [-9.57, 1.48, 18.64], [-8.55, 3.02, 19.76], [-10.34, 4.86, 20.1], [-7.8, 2.16, 22.07], [-6.05, 0.26, 22.36], [-7.03, 4.15, 23.59], [-9.52, 1.18, 23.73], [-8.52, 5.08, 24.95], [-10.38, 3.25, 24.96], [-2.38, 0.64, 7.6], [-0.65, 2.5, 7.31], [-1.76, 3.84, 8.6], [-4.46, 1.5, 8.76], [-3.38, 3.02, 9.86], [-5.16, 4.85, 10.2], [-2.58, 2.16, 12.1], [-0.79, 0.32, 12.43], [-1.81, 4.18, 13.55], [-4.4, 1.23, 13.68], [-3.38, 5.08, 14.8], [-5.17, 3.24, 15.14], [-2.58, 0.54, 17.06], [-0.79, 2.38, 17.39], [-1.81, 3.93, 18.51], [-4.4, 1.48, 18.64], [-3.38, 3.02, 19.76], [-5.17, 4.86, 20.1], [-2.56, 2.17, 21.99], [-0.8, 0.33, 22.32], [-1.85, 4.22, 23.46], [-4.41, 1.2, 23.51], [-3.27, 5.29, 24.79], [-4.93, 3.34, 24.76], [-12.72, 0.64, 7.6], [-10.99, 2.5, 7.31], [-12.1, 3.84, 8.6], [-14.8, 1.5, 8.76], [-13.72, 3.02, 9.86], [-15.5, 4.85, 10.2], [-12.92, 2.16, 12.1], [-11.13, 0.32, 12.43], [-12.15, 4.18, 13.55], [-14.74, 1.23, 13.68], [-13.72, 5.08, 14.8], [-15.51, 3.24, 15.14], [-12.92, 0.54, 17.06], [-11.13, 2.38, 17.39], [-12.15, 3.93, 18.51], [-14.74, 1.48, 18.64], [-13.72, 3.02, 19.76], [-15.51, 4.86, 20.1], [-12.83, 2.11, 21.95], [-11.05, 0.31, 22.38], [-12.16, 4.17, 23.39], [-14.66, 1.19, 23.5], [-13.61, 5.15, 24.73], [-15.37, 3.28, 24.73], [-11.92, 2.43, 46.45], [-9.98, 1.1, 45.42], [-11.92, 3.61, 45.15], [-13.85, 3.94, 45.27], [-11.91, 5.23, 43.82], [-11.91, 2.47, 43.75], [-9.99, 3.78, 42.32], [-11.94, 1.02, 42.36], [-13.85, 1.11, 42.36], [-11.91, 2.45, 40.91], [-11.91, 5.15, 40.91], [-10.0, 1.1, 39.47], [-11.97, 3.8, 39.47], [-13.83, 3.8, 39.47], [-11.91, 5.15, 38.03], [-11.91, 2.45, 38.03], [-10.0, 3.8, 36.6], [-11.97, 1.1, 36.59], [-13.83, 1.1, 36.6], [-11.91, 2.45, 35.16], [-11.91, 5.15, 35.16], [-10.0, 1.1, 33.72], [-11.97, 3.8, 33.72], [-13.83, 3.8, 33.72], [-11.91, 5.17, 32.26], [-11.91, 2.48, 32.29], [-9.97, 3.81, 30.86], [-11.93, 1.06, 30.85], [-13.86, 1.13, 30.87], [-11.93, 2.48, 29.42], [-11.94, 5.27, 29.36], [-9.97, 1.12, 27.81], [-11.93, 3.69, 28.1], [-13.86, 3.93, 28.01], [-11.81, 2.63, 26.66], [-0.28, 2.43, 46.45], [-13.86, 1.1, 45.42], [-0.28, 3.61, 45.15], [-2.22, 3.94, 45.27], [-0.28, 5.23, 43.82], [-0.28, 2.47, 43.75], [-13.86, 3.78, 42.32], [-0.31, 1.02, 42.36], [-2.21, 1.11, 42.36], [-0.28, 2.45, 40.91], [-0.28, 5.15, 40.91], [-13.88, 1.1, 39.47], [-0.34, 3.8, 39.47], [-2.2, 3.8, 39.47], [-0.28, 5.15, 38.03], [-0.28, 2.45, 38.03], [-13.88, 3.8, 36.6], [-0.34, 1.1, 36.59], [-2.2, 1.1, 36.6], [-0.28, 2.45, 35.16], [-0.28, 5.15, 35.16], [-13.88, 1.1, 33.72], [-0.34, 3.8, 33.72], [-2.2, 3.8, 33.72], [-0.28, 5.16, 32.26], [-0.29, 2.48, 32.3], [-13.86, 3.81, 30.87], [-0.3, 1.06, 30.85], [-2.22, 1.12, 30.83], [-0.28, 2.52, 29.48], [-0.27, 5.3, 29.33], [-13.82, 1.15, 27.67], [-0.29, 3.69, 28.14], [-2.23, 3.94, 28.02], [-0.29, 2.52, 26.76], [-4.16, 2.43, 46.45], [-2.22, 1.1, 45.42], [-4.16, 3.61, 45.15], [-6.1, 3.94, 45.27], [-4.16, 5.23, 43.82], [-4.16, 2.47, 43.75], [-2.23, 3.78, 42.32], [-4.19, 1.02, 42.36], [-6.09, 1.11, 42.36], [-4.15, 2.45, 40.91], [-4.15, 5.15, 40.91], [-2.25, 1.1, 39.47], [-4.22, 3.8, 39.47], [-6.08, 3.8, 39.47], [-4.15, 5.15, 38.03], [-4.15, 2.45, 38.03], [-2.25, 3.8, 36.6], [-4.22, 1.1, 36.59], [-6.08, 1.1, 36.6], [-4.15, 2.45, 35.16], [-4.15, 5.15, 35.16], [-2.25, 1.1, 33.72], [-4.22, 3.8, 33.72], [-6.08, 3.8, 33.72], [-4.16, 5.17, 32.26], [-4.15, 2.48, 32.3], [-2.25, 3.81, 30.88], [-4.2, 1.05, 30.82], [-6.1, 1.15, 30.9], [-4.17, 2.52, 29.46], [-4.21, 5.29, 29.33], [-2.25, 1.13, 27.71], [-4.18, 3.68, 28.11], [-6.1, 3.93, 27.91], [-4.19, 2.52, 26.72], [-8.04, 2.43, 46.45], [-6.1, 1.1, 45.42], [-8.04, 3.61, 45.15], [-9.98, 3.94, 45.27], [-8.04, 5.23, 43.82], [-8.04, 2.47, 43.75], [-6.11, 3.78, 42.32], [-8.06, 1.02, 42.36], [-9.97, 1.11, 42.36], [-8.03, 2.45, 40.91], [-8.03, 5.15, 40.91], [-6.12, 1.1, 39.47], [-8.1, 3.8, 39.47], [-9.96, 3.8, 39.47], [-8.03, 5.15, 38.03], [-8.03, 2.45, 38.03], [-6.12, 3.8, 36.6], [-8.1, 1.1, 36.59], [-9.96, 1.1, 36.6], [-8.03, 2.45, 35.16], [-8.03, 5.15, 35.16], [-6.12, 1.1, 33.72], [-8.1, 3.8, 33.72], [-9.96, 3.8, 33.72], [-8.05, 5.18, 32.26], [-8.04, 2.49, 32.3], [-6.12, 3.81, 30.85], [-8.03, 1.06, 30.81], [-9.98, 1.13, 30.82], [-8.04, 2.52, 29.44], [-7.99, 5.3, 29.34], [-6.17, 1.07, 27.28], [-8.04, 3.68, 28.04], [-9.99, 3.97, 28.05], [-8.12, 2.54, 26.7]], "largest_force_eV_per_A": 0.065}, "notes_on_the_results": {"warnings": ["In the slab of BaTiO₃, the elements' potentials have shifted from the bulk's by amounts that differ by 0.33 eV, and their mean places its edges.", "BaTiO₃'s bare levels, and so the dipole, are those of its partly filled plane, and may be far from a real surface's. So may the line-up, where the crystals hardly bond."]}, "run_times": ["structure search with the learned potential PET-MAD and D3 (212 atoms): 657 s on 16 vCPUs (AMD EPYC).", "r²SCAN+rVV10 potentials and edges of a bulk crystal in our DFT code, 2 runs (5 to 12 atoms): 7 s each on 16 vCPUs (AMD EPYC, Intel Xeon).", "HSE06 band edges of a bulk crystal in our DFT code, 2 runs (5 to 12 atoms): 13 to 14 s each on 16 vCPUs (AMD EPYC, Intel Xeon).", "r²SCAN+rVV10 relaxation of a slab in our DFT code, 3 runs (72 to 212 atoms): 72 to 2,307 s each on 16 vCPUs (AMD EPYC).", "r²SCAN+rVV10 single point of a slab in our DFT code, 3 runs (72 to 212 atoms): 32 to 464 s each on 16 vCPUs (AMD EPYC)."]}